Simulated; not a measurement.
{"material": "Pm-3m NdCd(100) on R-3c MgCO₃(10-14)", "family": "metals on semiconductors and insulators", "design": {"substrate": "MgCO3", "film": "NdCd", "fit": 1}, "method": "One abrupt interface between two stoichiometric slabs in vacuum, at 0 K, with the film strained to the substrate. Indices are on the axes of each space group's standard setting. Each crystal was relaxed beforehand in r²SCAN+rVV10 in VASP. The learned potential PET-MAD ranked its faces and endings, and with D3 chose the arrangement, and but for magnetic metals and some other magnets set the film's thinning and inner displacements and each slab's far face, which DFT holds as they are. r²SCAN+rVV10 in our DFT code (PAW, 480 eV, dipole correction) relaxed up to 6 Å on each side of the interface, and the same atoms of each slab alone, for up to three pairs of endings. The values are those of the pair with the highest work of separation less the cost of its two cuts, which is the potential's less what the bare slabs gain in DFT. Band edges are those of the unstrained bulk crystals in HSE06, plus any spin–orbit shift from r²SCAN in VASP, lined up by the atoms' potentials in each slab's middle, and followed to the interface along any field there.", "check_against_measurements": {"summary": "The barriers were compared with published measurements on 249 pairs, whatever face was measured and with a pair's two barriers related by its measured gap, and were 0.45 eV off for electrons and 0.53 for holes (root mean square), with the largest misses on wide gaps. Their differences between two substrates under one metal beat predicting none, though for electrons only narrowly without the gaps of over 5 eV, but those between two metals on one substrate didn't: they were 0.44 eV off against 0.38, though 70% of those measured at 0.2 eV or more had the right sign. The works were compared with those of 62 pairs, mostly from liquid drops on ceramics or glass and then raised by 28% (the median by which the solid metals' calculated surface energies exceed their liquids' measured surface tensions), and were 0.76 J/m² too high on average, most of all on nitrides, SiC and diamond, and their differences were worse than predicting none (1.04 against 0.54 J/m²). The dipole is unchecked. Where two metals' barriers were calculated to differ by 0.65 eV or more, the measured difference was typically a third of that, so a ranking of metals is the calculation's, and may not hold in real contacts. The 25 electron barriers that were calculated at 0.6 eV or less, with 1.5 eV or more for holes, were 0.5 eV too low on average. About a fifth of the library was added after this comparison: most of its magnets, ordered alloys and semimetals, every crystal of over 24 atoms, and those with Pr, Nd or a noble gas. Eleven electron barriers with those metals, seven of them Cr's, were then 0.77 eV off, or 0.43 without Cr on BN, which was 2.2 eV too low. Three more were stopped unfinished.", "properties": {"electron barrier": {"bar": "missed, with an error in a change of substrate of 0.63 eV, against a bar of 0.40 and 1.31 for predicting no change", "least_change_taken_as_resolved": "0.65 eV"}, "hole barrier": {"bar": "missed, with an error in a change of substrate of 0.80 eV, against a bar of 0.40 and 1.71 for predicting no change", "least_change_taken_as_resolved": "0.8 eV"}}, "failed": {"a barrier's change between two metals on one substrate": "an error of 0.44 eV, against a bar of 0.40 and 0.38 for predicting no change", "work of separation": "an error in a change of 1.04 J/m², against a bar of 0.45 and 0.54 for predicting no change"}}, "known_limit": "Against measurements of liquid metals on crystals with a gap, this method's works of separation did worse than predicting no change. They are those of ideal, clean faces, and can be many times the measured ones, above all on diamond, SiC and nitrides. Our DFT code often warns that a k-mesh, which is shifted off Γ, lacks the crystal's symmetry. For 107 bulk crystals with that warning, the HSE06 gaps were within 0.1 eV of VASP's. Its effect on the slabs is untested.", "warnings": ["The 4f electrons of Nd are held in the core, as for a trivalent atom, by pslibrary's PAW files with an added f projector that was set by agreement with VASP.", "Nothing tests how far the two crystals would react in time, or whether this interface could be grown. Other faces, endings or oxygen contents can give very different values."], "substrate": {"formula": "MgCO3", "space_group": "R-3c", "lattice_lengths_A": [4.619, 4.619, 14.78], "face": "(10-14)", "cells_in_the_ending": 1, "outer_planes_before_relaxing": "O₂, Mg₂C₂O₂ at 0.8 Å, O₂ at 1.5 Å, O₂ at 2.7 Å", "on_the_relaxed_bare_face": "each element's outermost atom lies at a depth of 0.0 Å for O, 0.7 Å for C and 0.8 Å for Mg", "hse06_gap_eV": 7.15, "r2scan_rvv10_gap_without_spin_orbit_coupling_eV": 5.78, "spin_orbit_coupling_included": false, "bare_ionisation_energy_eV": 8.6, "bare_electron_affinity_eV": 1.45}, "film": {"formula": "NdCd", "space_group": "Pm-3m", "lattice_lengths_A": [3.823, 3.823, 3.823], "face": "(100)", "cells_in_the_ending": 1, "outer_planes_before_relaxing": "Nd, Cd at 1.9 Å", "on_the_relaxed_bare_face": "each element's outermost atom lies at a depth of 0.0 Å for Nd and 1.8 Å for Cd", "note": "The lattice lengths are the unstrained crystal's, and the bare levels the strained film's.", "bare_work_function_eV": 2.91}, "fit": "7 cells of NdCd(100) on 3 of MgCO₃(10-14), with [012] along [3-2-1-1], in 100.6 Å² and 266 atoms; the film is strained by +2.0% and −3.5% in the plane and +1.6% along its normal", "values": {"electron_barrier_eV": 1.26, "hole_barrier_eV": 5.89, "work_of_separation_J_per_m2": 0.88, "shortest_distance_across_A": 2.43, "interface_dipole_eV": 0.2}, "standard_errors": {}, "definitions": {"electron_barrier_eV": "The substrate's conduction edge less the Fermi level.", "hole_barrier_eV": "The Fermi level less the substrate's valence edge.", "work_of_separation_J_per_m2": "The energy to part the interface into two relaxed slabs, with the film still strained.", "shortest_distance_across_A": "The shortest distance between an atom of the substrate and one of the film.", "interface_dipole_eV": "How far joining raises the film's levels against the substrate's, from where a common vacuum level puts them."}, "search": ["the learned potential PET-MAD, with D3's dispersion, relaxed 32 placings of 2 pairs of endings, and has a work of separation of 0.86 J/m² for this one", "MgCO₃ ends, before relaxing and in one cell of its face, in O₂, Mg₂C₂O₂ at 0.8 Å, O₂ at 1.5 Å, O₂ at 2.7 Å", "NdCd ends, before relaxing and in one cell of its face, in Nd, Cd at 1.9 Å", "the potential has no spin, and was given La in place of Nd"], "other_endings": ["in the same DFT with NdCd ending in Cd, Nd at 1.9 Å, which ranks 0.58 J/m² behind: electron barrier 2.08 eV, hole barrier 5.08 eV, dipole +0.49 eV and work of separation 0.37 J/m², with a bare work function of 4.02 eV for NdCd and Cd–O nearest across (its joined cell's furthest atom, of Cd, moved 0.21 Å)"], "bonding": "shortest distance across 2.43 Å (Nd–O, the film's atom first); contacts within 1.17 times their covalent radii and 0.7 Å of both atoms' shortest: Nd–O 9.9 per nm² at 2.43–3.00 Å, Nd–C 1.0 per nm² at 2.44 Å", "structure": {"cell_A": [[4.619, 7.261, 0.0], [-9.238, 7.261, 0.0], [0.0, 0.0, 48.0]], "symbols": "O O Mg Mg C C O O O O O O Mg Mg C C O O O O O O Mg Mg C C O O O O O O Mg Mg C C O O O O O O Mg Mg C C O O O O O O Mg Mg C C O O O O O O Mg Mg C C O O O O O O Mg Mg C C O O O O O O Mg Mg C C O O O O O O Mg Mg C C O O O O O O Mg Mg C C O O O O O O Mg Mg C C O O O O O O Mg Mg C C O O O O O O Mg Mg C C O O O O O O Mg Mg C C O O O O O O Mg Mg C C O O O O O O Mg Mg C C O O O O O O Mg Mg C C O O O O O O Mg Mg C C O O O O O O Mg Mg C C O O O O O O Mg Mg C C O O O O Cd Nd Cd Nd Cd Nd Cd Nd Cd Nd Cd Nd Cd Nd Cd Nd Cd Nd Cd Nd Cd Nd Cd Nd Cd Nd Cd Nd Cd Nd Cd Nd Cd Nd Cd Nd Cd Nd Cd Nd Cd Nd Cd Nd Cd Nd Cd Nd Cd Nd Cd Nd Cd Nd Cd Nd", "substrate_atoms": 210, "positions_from_the_learned_potential_A": [[-3.03, 12.4, 6.78], [-1.6, 8.77, 6.78], [-0.04, 7.78, 7.62], [-4.58, 4.15, 7.62], [-2.27, 9.58, 7.46], [-6.97, 5.95, 7.46], [-3.57, 9.58, 7.4], [-5.67, 5.95, 7.4], [-1.69, 10.44, 8.25], [-7.55, 6.81, 8.25], [-0.66, 8.09, 9.54], [-3.96, 11.72, 9.54], [-2.3, 10.72, 10.24], [-6.94, 7.09, 10.24], [-4.62, 5.28, 10.27], [-0.0, 8.91, 10.27], [-5.9, 5.28, 10.24], [-3.34, 8.91, 10.24], [-3.98, 13.36, 11.02], [-0.64, 9.73, 11.02], [-2.95, 11.02, 12.23], [-1.67, 7.39, 12.23], [-4.62, 6.4, 12.98], [0.0, 10.03, 12.98], [-2.31, 8.21, 12.98], [-2.31, 11.84, 12.98], [-3.6, 8.21, 12.98], [-5.64, 4.58, 12.98], [-1.67, 9.03, 13.74], [-2.95, 12.66, 13.74], [-5.26, 6.7, 14.94], [-3.97, 10.33, 14.94], [-2.31, 9.34, 15.7], [-6.93, 5.71, 15.7], [-4.62, 3.89, 15.7], [0.0, 7.52, 15.7], [-1.29, 11.15, 15.7], [-3.33, 7.52, 15.7], [-3.97, 11.97, 16.46], [-0.64, 8.34, 16.46], [-2.95, 9.64, 17.66], [-6.28, 6.01, 17.66], [-4.62, 5.01, 18.41], [0.0, 8.64, 18.41], [-6.93, 6.83, 18.41], [-2.31, 10.46, 18.41], [-8.22, 6.83, 18.41], [-1.02, 10.46, 18.41], [-1.67, 7.65, 19.17], [-2.95, 11.28, 19.17], [-5.25, 5.31, 20.42], [-3.99, 8.97, 20.43], [-2.3, 7.99, 21.05], [-2.33, 11.62, 21.04], [0.0, 9.79, 21.15], [-4.63, 6.14, 21.15], [-1.28, 9.81, 21.22], [-3.35, 13.41, 21.29], [-3.93, 10.63, 21.91], [-5.31, 6.97, 21.88], [-2.91, 8.27, 23.14], [-1.67, 11.92, 23.38], [-4.55, 10.94, 23.76], [-4.63, 7.32, 23.68], [-6.85, 5.52, 24.14], [-2.34, 9.09, 23.93], [-3.54, 12.76, 24.28], [-1.04, 9.13, 24.02], [-6.16, 6.42, 24.74], [-3.04, 9.88, 24.67], [1.59, 5.14, 6.78], [-6.22, 8.77, 6.78], [-4.66, 7.78, 7.62], [-4.58, 11.41, 7.62], [-6.89, 9.58, 7.46], [2.27, 5.95, 7.46], [1.04, 2.32, 7.4], [3.57, 5.95, 7.4], [-6.31, 10.44, 8.25], [1.68, 6.81, 8.25], [-5.28, 8.09, 9.54], [0.65, 4.46, 9.54], [-6.92, 10.72, 10.24], [2.29, 7.09, 10.24], [-4.62, 12.54, 10.27], [-4.62, 8.91, 10.27], [3.34, 5.28, 10.24], [-7.96, 8.91, 10.24], [0.64, 6.1, 11.02], [-5.26, 9.73, 11.02], [1.67, 3.76, 12.23], [-6.28, 7.39, 12.23], [-4.62, 13.66, 12.98], [-4.62, 10.03, 12.98], [-6.93, 8.21, 12.98], [2.31, 4.58, 12.98], [-8.22, 8.21, 12.98], [-5.64, 11.84, 12.98], [-6.28, 9.03, 13.74], [1.67, 5.4, 13.74], [3.97, 6.7, 14.94], [0.64, 3.07, 14.94], [-6.93, 9.34, 15.7], [2.31, 5.71, 15.7], [-4.62, 11.15, 15.7], [-4.62, 7.52, 15.7], [-5.91, 11.15, 15.7], [-7.95, 7.52, 15.7], [0.64, 4.71, 16.46], [-5.26, 8.34, 16.46], [-7.57, 9.64, 17.66], [2.95, 6.01, 17.66], [-4.62, 12.28, 18.41], [-4.62, 8.64, 18.41], [2.31, 6.83, 18.41], [-6.93, 10.46, 18.41], [1.02, 6.83, 18.41], [-5.64, 10.46, 18.41], [-6.28, 7.65, 19.17], [1.67, 4.02, 19.17], [-5.24, 12.59, 20.45], [0.62, 1.69, 20.45], [-6.92, 7.98, 21.06], [2.3, 4.35, 21.06], [-4.61, 9.79, 21.18], [-4.63, 13.41, 21.2], [-5.89, 9.81, 21.25], [1.28, 6.16, 21.25], [0.7, 3.35, 21.93], [3.93, 6.99, 21.92], [-7.56, 8.27, 23.22], [2.97, 4.69, 23.36], [0.07, 3.72, 23.78], [-0.04, 0.07, 23.76], [2.39, 5.56, 24.1], [-6.96, 9.13, 23.97], [1.08, 5.58, 24.16], [-5.67, 9.15, 24.02], [3.07, 6.41, 24.77], [1.59, 2.7, 24.67], [-3.03, 5.14, 6.78], [-1.6, 1.51, 6.78], [-0.04, 0.52, 7.62], [0.04, 4.15, 7.62], [-2.27, 2.32, 7.46], [-2.35, 5.95, 7.46], [1.04, 9.58, 7.4], [-1.05, 5.95, 7.4], [-1.69, 3.18, 8.25], [-2.94, 6.81, 8.25], [-0.66, 0.83, 9.54], [-3.96, 4.46, 9.54], [-2.3, 3.46, 10.24], [-2.33, 7.09, 10.24], [0.0, 5.28, 10.27], [-0.0, 1.65, 10.27], [-1.28, 5.28, 10.24], [1.28, 8.91, 10.24], [-3.98, 6.1, 11.02], [-0.64, 2.47, 11.02], [-2.95, 3.76, 12.23], [2.95, 7.39, 12.23], [0.0, 6.4, 12.98], [-0.0, 2.77, 12.98], [2.31, 8.21, 12.98], [-2.31, 4.58, 12.98], [1.02, 8.21, 12.98], [-1.02, 4.58, 12.98], [-1.67, 1.77, 13.74], [-2.95, 5.4, 13.74], [-0.64, 6.7, 14.94], [0.64, 10.33, 14.94], [-2.31, 2.08, 15.7], [-2.31, 5.71, 15.7], [0.0, 3.89, 15.7], [-0.0, 0.26, 15.7], [-1.29, 3.89, 15.7], [1.29, 7.52, 15.7], [-3.97, 4.71, 16.46], [-0.64, 1.08, 16.46], [-2.95, 2.38, 17.66], [-1.67, 6.01, 17.66], [0.0, 5.01, 18.41], [-0.0, 1.38, 18.41], [-2.31, 6.83, 18.41], [-2.31, 3.2, 18.41], [-3.6, 6.83, 18.41], [-1.02, 3.2, 18.41], [2.95, 7.65, 19.17], [-2.95, 4.02, 19.17], [-0.61, 5.31, 20.42], [0.62, 8.95, 20.43], [2.32, 7.99, 21.07], [-2.3, 4.35, 21.05], [0.01, 2.52, 21.2], [-0.0, 6.15, 21.16], [-1.26, 2.54, 21.27], [-3.35, 6.16, 21.22], [-3.93, 3.37, 21.88], [-0.68, 6.99, 21.87], [1.69, 8.33, 23.21], [-1.67, 4.64, 23.27], [-4.55, 3.69, 23.7], [-0.02, 7.34, 23.67], [-2.24, 5.51, 24.03], [-2.37, 1.89, 24.03], [-3.53, 5.53, 24.11], [-1.08, 1.88, 24.18], [-1.53, 6.36, 24.67], [-3.08, 2.7, 24.74], [0.26, 8.64, 41.22], [-0.41, 6.05, 39.29], [0.26, 8.65, 37.23], [-0.41, 6.06, 35.18], [0.25, 8.65, 33.24], [-0.43, 6.02, 31.2], [0.23, 8.53, 29.0], [-0.5, 5.97, 27.11], [-1.72, 11.75, 41.22], [-2.39, 9.16, 39.29], [-1.72, 11.76, 37.23], [-2.39, 9.17, 35.18], [-1.73, 11.76, 33.24], [-2.36, 9.15, 31.2], [-1.75, 11.71, 29.08], [-2.39, 9.28, 27.1], [-3.04, 6.57, 41.22], [-3.71, 3.97, 39.29], [-3.04, 6.58, 37.23], [-3.71, 3.98, 35.18], [-3.05, 6.57, 33.24], [-3.71, 3.97, 31.17], [-3.02, 6.65, 29.03], [-3.62, 3.9, 27.27], [-8.32, 7.6, 41.22], [-4.37, 12.27, 39.29], [-8.32, 7.61, 37.23], [-4.37, 12.28, 35.18], [-8.33, 7.61, 33.24], [-4.38, 12.28, 31.19], [-8.4, 7.67, 29.07], [-4.42, 12.4, 27.22], [-5.02, 9.68, 41.22], [-5.69, 7.08, 39.29], [-5.02, 9.69, 37.23], [-5.69, 7.09, 35.18], [-5.03, 9.69, 33.24], [-5.7, 7.1, 31.19], [-4.94, 9.68, 29.06], [-5.73, 7.0, 27.26], [-1.06, 3.45, 41.22], [2.89, 8.12, 39.29], [-1.06, 3.46, 37.23], [2.89, 8.13, 35.18], [-1.07, 3.46, 33.24], [2.86, 8.13, 31.19], [-0.99, 3.38, 29.06], [2.86, 8.09, 27.06], [2.24, 5.53, 41.22], [1.57, 2.93, 39.29], [2.24, 5.54, 37.23], [1.57, 2.94, 35.18], [2.23, 5.54, 33.24], [1.59, 2.95, 31.2], [2.16, 5.58, 29.03], [1.65, 2.89, 27.2]], "relaxed_positions_A": [[-3.03, 12.4, 6.78], [-1.6, 8.77, 6.78], [-0.04, 7.78, 7.62], [-4.58, 4.15, 7.62], [-2.27, 9.58, 7.46], [-6.97, 5.95, 7.46], [-3.57, 9.58, 7.4], [-5.67, 5.95, 7.4], [-1.69, 10.44, 8.25], [-7.55, 6.81, 8.25], [-0.66, 8.09, 9.54], [-3.96, 11.72, 9.54], [-2.3, 10.72, 10.24], [-6.94, 7.09, 10.24], [-4.62, 5.28, 10.27], [-0.0, 8.91, 10.27], [-5.9, 5.28, 10.24], [-3.34, 8.91, 10.24], [-3.98, 13.36, 11.02], [-0.64, 9.73, 11.02], [-2.95, 11.02, 12.23], [-1.67, 7.39, 12.23], [-4.62, 6.4, 12.98], [0.0, 10.03, 12.98], [-2.31, 8.21, 12.98], [-2.31, 11.84, 12.98], [-3.6, 8.21, 12.98], [-5.64, 4.58, 12.98], [-1.67, 9.03, 13.74], [-2.95, 12.66, 13.74], [-5.26, 6.7, 14.94], [-3.97, 10.33, 14.94], [-2.31, 9.34, 15.7], [-6.93, 5.71, 15.7], [-4.62, 3.89, 15.7], [0.0, 7.52, 15.7], [-1.29, 11.15, 15.7], [-3.33, 7.52, 15.7], [-3.97, 11.97, 16.46], [-0.64, 8.34, 16.46], [-2.95, 9.64, 17.66], [-6.28, 6.01, 17.66], [-4.62, 5.01, 18.41], [0.0, 8.64, 18.41], [-6.93, 6.83, 18.41], [-2.31, 10.46, 18.41], [-8.22, 6.83, 18.41], [-1.02, 10.46, 18.41], [-1.67, 7.65, 19.17], [-2.95, 11.28, 19.17], [-5.29, 5.33, 20.35], [-3.98, 8.95, 20.38], [-2.29, 7.93, 21.11], [-2.32, 11.59, 21.16], [-0.01, 9.79, 21.06], [-4.63, 6.13, 21.11], [-1.29, 9.77, 21.13], [-3.35, 13.38, 21.22], [-3.97, 10.56, 21.9], [-5.27, 6.94, 21.87], [-2.92, 8.17, 23.04], [-1.66, 11.85, 23.19], [-4.62, 10.8, 23.84], [-4.59, 7.23, 23.76], [-6.87, 5.4, 24.01], [-2.32, 9.0, 23.82], [-3.54, 12.6, 24.17], [-1.05, 9.05, 23.87], [-6.17, 6.28, 24.63], [-3.03, 9.76, 24.58], [1.59, 5.14, 6.78], [-6.22, 8.77, 6.78], [-4.66, 7.78, 7.62], [-4.58, 11.41, 7.62], [-6.89, 9.58, 7.46], [2.27, 5.95, 7.46], [1.04, 2.32, 7.4], [3.57, 5.95, 7.4], [-6.31, 10.44, 8.25], [1.68, 6.81, 8.25], [-5.28, 8.09, 9.54], [0.65, 4.46, 9.54], [-6.92, 10.72, 10.24], [2.29, 7.09, 10.24], [-4.62, 12.54, 10.27], [-4.62, 8.91, 10.27], [3.34, 5.28, 10.24], [-7.96, 8.91, 10.24], [0.64, 6.1, 11.02], [-5.26, 9.73, 11.02], [1.67, 3.76, 12.23], [-6.28, 7.39, 12.23], [-4.62, 13.66, 12.98], [-4.62, 10.03, 12.98], [-6.93, 8.21, 12.98], [2.31, 4.58, 12.98], [-8.22, 8.21, 12.98], [-5.64, 11.84, 12.98], [-6.28, 9.03, 13.74], [1.67, 5.4, 13.74], [3.97, 6.7, 14.94], [0.64, 3.07, 14.94], [-6.93, 9.34, 15.7], [2.31, 5.71, 15.7], [-4.62, 11.15, 15.7], [-4.62, 7.52, 15.7], [-5.91, 11.15, 15.7], [-7.95, 7.52, 15.7], [0.64, 4.71, 16.46], [-5.26, 8.34, 16.46], [-7.57, 9.64, 17.66], [2.95, 6.01, 17.66], [-4.62, 12.28, 18.41], [-4.62, 8.64, 18.41], [2.31, 6.83, 18.41], [-6.93, 10.46, 18.41], [1.02, 6.83, 18.41], [-5.64, 10.46, 18.41], [-6.28, 7.65, 19.17], [1.67, 4.02, 19.17], [-5.27, 12.58, 20.42], [0.65, 1.68, 20.38], [-6.94, 7.93, 21.15], [2.31, 4.32, 21.18], [-4.62, 9.75, 21.14], [-4.64, 13.39, 21.2], [-5.9, 9.76, 21.16], [1.29, 6.13, 21.19], [0.66, 3.3, 21.91], [3.96, 6.94, 21.96], [-7.6, 8.19, 23.12], [2.97, 4.58, 23.17], [-0.13, 3.5, 23.82], [-0.04, 0.04, 23.94], [2.39, 5.37, 24.02], [-6.98, 9.03, 23.88], [1.1, 5.43, 24.06], [-5.69, 9.02, 23.91], [3.12, 6.08, 24.8], [1.6, 2.63, 24.56], [-3.03, 5.14, 6.78], [-1.6, 1.51, 6.78], [-0.04, 0.52, 7.62], [0.04, 4.15, 7.62], [-2.27, 2.32, 7.46], [-2.35, 5.95, 7.46], [1.04, 9.58, 7.4], [-1.05, 5.95, 7.4], [-1.69, 3.18, 8.25], [-2.94, 6.81, 8.25], [-0.66, 0.83, 9.54], [-3.96, 4.46, 9.54], [-2.3, 3.46, 10.24], [-2.33, 7.09, 10.24], [0.0, 5.28, 10.27], [-0.0, 1.65, 10.27], [-1.28, 5.28, 10.24], [1.28, 8.91, 10.24], [-3.98, 6.1, 11.02], [-0.64, 2.47, 11.02], [-2.95, 3.76, 12.23], [2.95, 7.39, 12.23], [0.0, 6.4, 12.98], [0.0, 2.77, 12.98], [2.31, 8.21, 12.98], [-2.31, 4.58, 12.98], [1.02, 8.21, 12.98], [-1.02, 4.58, 12.98], [-1.67, 1.77, 13.74], [-2.95, 5.4, 13.74], [-0.64, 6.7, 14.94], [0.64, 10.33, 14.94], [-2.31, 2.08, 15.7], [-2.31, 5.71, 15.7], [0.0, 3.89, 15.7], [0.0, 0.26, 15.7], [-1.29, 3.89, 15.7], [1.29, 7.52, 15.7], [-3.97, 4.71, 16.46], [-0.64, 1.08, 16.46], [-2.95, 2.38, 17.66], [-1.67, 6.01, 17.66], [0.0, 5.01, 18.41], [0.0, 1.38, 18.41], [-2.31, 6.83, 18.41], [-2.31, 3.2, 18.41], [-3.6, 6.83, 18.41], [-1.02, 3.2, 18.41], [2.95, 7.65, 19.17], [-2.95, 4.02, 19.17], [-0.62, 5.32, 20.37], [0.63, 8.94, 20.35], [2.29, 8.0, 21.25], [-2.28, 4.33, 21.11], [0.01, 2.5, 21.14], [0.01, 6.13, 21.15], [-1.27, 2.52, 21.14], [-3.35, 6.13, 21.12], [-4.0, 3.41, 21.74], [-0.64, 6.94, 21.89], [1.58, 8.46, 23.09], [-1.69, 4.6, 23.08], [-4.5, 3.52, 23.66], [0.14, 7.31, 23.79], [-2.24, 5.43, 23.9], [-2.53, 1.54, 24.33], [-3.53, 5.45, 23.97], [-1.11, 1.74, 24.25], [-1.51, 6.23, 24.6], [-3.13, 2.76, 24.87], [-0.0, 8.68, 40.54], [-0.67, 6.08, 38.61], [-0.0, 8.69, 36.56], [-0.67, 6.09, 34.5], [-0.01, 8.68, 32.56], [-0.69, 6.08, 30.68], [-0.02, 8.68, 28.7], [-0.77, 6.05, 26.95], [-1.98, 11.79, 40.54], [-2.64, 9.19, 38.61], [-1.98, 11.8, 36.56], [-2.65, 9.2, 34.5], [-1.99, 11.8, 32.56], [-2.64, 9.18, 30.72], [-1.92, 11.74, 28.76], [-2.69, 9.3, 26.96], [-3.3, 6.6, 40.54], [-3.96, 4.01, 38.61], [-3.3, 6.61, 36.56], [-3.97, 4.02, 34.5], [-3.31, 6.61, 32.56], [-3.95, 4.03, 30.66], [-3.36, 6.68, 28.69], [-3.76, 3.96, 26.9], [-8.58, 7.64, 40.54], [-4.62, 12.31, 38.61], [-8.58, 7.65, 36.56], [-4.63, 12.32, 34.5], [-8.58, 7.65, 32.56], [-4.59, 12.29, 30.68], [-8.7, 7.69, 28.85], [-4.65, 12.49, 26.95], [-5.28, 9.71, 40.54], [-5.94, 7.12, 38.61], [-5.28, 9.72, 36.56], [-5.95, 7.13, 34.5], [-5.29, 9.72, 32.56], [-5.96, 7.16, 30.67], [-5.26, 9.76, 28.72], [-6.06, 7.01, 26.99], [-1.32, 3.49, 40.54], [2.63, 8.16, 38.61], [-1.32, 3.5, 36.56], [2.63, 8.17, 34.5], [-1.33, 3.5, 32.56], [2.58, 8.15, 30.65], [-1.26, 3.4, 28.76], [2.52, 8.19, 26.65], [1.98, 5.57, 40.54], [1.31, 2.97, 38.61], [1.98, 5.57, 36.56], [1.31, 2.98, 34.5], [1.97, 5.57, 32.56], [1.33, 3.0, 30.71], [1.95, 5.57, 28.71], [1.36, 2.86, 26.97]], "largest_force_eV_per_A": 0.202}, "run_times": ["structure search with the learned potential PET-MAD and D3 (266 atoms): 1,362 s on 16 vCPUs (AMD EPYC).", "r²SCAN+rVV10 potentials and edges of a bulk crystal in our DFT code (10 atoms): 5 s on 16 vCPUs (AMD EPYC).", "HSE06 band edges of a bulk crystal in our DFT code (10 atoms): 7 s on 16 vCPUs (AMD EPYC).", "r²SCAN+rVV10 relaxation of a slab in our DFT code, 6 runs (56 to 266 atoms): 121 to 2,774 s each on 16 vCPUs (Intel Xeon).", "r²SCAN+rVV10 single point of a slab in our DFT code, 2 runs (266 atoms): 487 to 875 s each on 60 vCPUs (Intel Xeon).", "r²SCAN+rVV10 single point of a slab in our DFT code, 3 runs (56 to 210 atoms): 60 to 315 s each on 16 vCPUs (Intel Xeon).", "r²SCAN+rVV10 relaxation of a slab in our DFT code (266 atoms): 3,739 s on 16 vCPUs (Intel Xeon)."]}